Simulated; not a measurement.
{"formula": "Sc2Ru3Si5", "space_group": "Ibam", "property": "orbital make-up of the electronic states", "method": {"name": "r²SCAN, with Löwdin's projections of the states", "program": "our DFT code", "known_error": "In our tests on 61 crystals, our DFT code and VASP agreed within 0.05 eV on a centre and 1 point on a share nine times in ten, but another choice of orbitals often changes a share by 10 to 60% of itself, and typically moves a centre by 0.1 eV, or by 0.3 for an early metal's d and 0.7 for a metal's p."}, "notes": ["Our DFT code projects the states on free atoms' orbitals, made orthogonal by Löwdin's method, and our own script averages over energy, so counts and shares are approximate.", "A shell's centre is the mean energy of the middle 80% of its filled states, over all its element's atoms, and its marks are the means around their 10% and 90% points. Its count includes its share of the bonds, so a formally empty shell has one too.", "Energies are from the Fermi level, and states are counted down to −12 eV, or −17 for Sc 3d and Si 3p. A shell may have gaps between its marks, so its centre is a mean and needn't be a level. Weight in a distant band can pull a mark far out, and the centre too.", "Densities of states are of both spins, and are converged to about 5%, except beside narrow peaks and in dips. Those at the Fermi level are averaged over about 0.1 eV, so beside a steep edge they take in its tail.", "The rest of the states lies in shells that aren't named, such as most elements' outer s, or in no orbital, as between the atoms. Most metals' empty p shells aren't projected on, so their neighbours' counts and shares take in part of that weight.", "The d shell of Sc is wide enough to take in part of the neighbours' states, so its weight in the filled states and at the Fermi level can be too high."], "values": {"filled_shells": {"Sc 3d": {"electrons_per_atom": 1.8, "centre_eV": -2.39, "lower_mark_eV": -6.6, "upper_mark_eV": -0.5}, "Ru 4d": {"electrons_per_atom": 7.6, "centre_eV": -3.09, "lower_mark_eV": -5.8, "upper_mark_eV": -1.0}, "Si 3p": {"electrons_per_atom": 2.8, "centre_eV": -4.23, "lower_mark_eV": -8.3, "upper_mark_eV": -1.3}}, "states_at_the_fermi_level_per_eV_per_atom": 0.14, "mean_states_per_eV_per_atom_in_ranges_from_the_fermi_level": {"−1.5 to 0 eV": 0.52, "−0.3 to 0 eV": 0.26, "0 to 0.3 eV": 0.19, "0 to 1.5 eV": 0.4}, "shares_at_the_fermi_level_percent": {"Ru 4d": 39, "Si 3p": 28, "Sc 3d": 23, "the rest": 11}, "states_at_the_fermi_level_per_eV_per_atom_of_its_element": {"Sc 3d": 0.16, "Ru 4d": 0.18, "Si 3p": 0.078}}, "structure": {"cell": {"a": 9.366, "b": 12.045, "c": 5.424}, "sites": [["Sc", "8j", 0.2321, 0.3617, 0], ["Ru", "4a", 0, 0, 0.25], ["Ru", "8j", 0.0907, 0.6477, 0], ["Si", "4b", 0.5, 0, 0.25], ["Si", "8g", 0, 0.2053, 0.25], ["Si", "8j", 0.1733, 0.0935, 0]], "relaxed_in": "r²SCAN", "starting_structure": "a guess, made by putting other elements into a known structure and scaling its cell"}, "ground_state": {"method": "r²SCAN", "program": "our DFT code", "energy_above_hull_meV_per_atom": 32, "magnetic_order": "none"}, "notes_on_the_results": {"notes": ["Within 1.5 eV of the Fermi level the density of states, per eV and atom and averaged over about 0.1 eV, is highest (0.80) at the lower end of that range. Within 1.5 eV of the Fermi level it is lowest (0.14) at the Fermi level."]}, "run_times": {"this_property": ["Our DFT code, r²SCAN single point with density of states (20 atoms, 8×8×8 k-mesh, 14×14×14 k-mesh for the density of states): 2.0 min on 16 vCPUs (AMD EPYC)."]}}